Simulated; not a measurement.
{"series": "Adsorption of the dimethylaminosilanes on bare rutile TiO₂(110)", "what_changes": "the number of amino groups", "about": "These values are gathered from the members' own records, and the series may have further members that aren't given here. A pair of members is compared in the methods that have both. The methods disagree on it if two put it in opposite orders, each by more than any stated margin, and it's otherwise too close to tell if one is within that margin. Signs are counted likewise. A percentage is null where the mean size is within the margin. Agreement between methods doesn't show that they're right.", "quantities": [{"quantity": "adsorption energy, in eV", "methods_and_checks": ["Plane-wave PAW DFT, with one adsorbate in a periodic slab's cell. A learned potential proposed the poses, r²SCAN+rVV10 relaxed the best, and the other functionals took its lowest structure, which they relaxed again on metals and left as it was elsewhere, so another form may be lower in them. Each value is for the lowest structure found in which the adsorbate stays whole, counted from the clean slab and the free adsorbate, and is negative for binding. A member that reacted in every start, or in effect in its lowest structure, is missing. Reactions weren't searched for and no barrier was calculated, so a member with no remark on a lower product may be only metastable too. Members can also differ in their cell, as each one's coverage shows, and unlike surfaces in their slab's thickness and in how fully they're ended."], "members": [{"member": "SiH4", "note": "0.9 per nm²; H partly bonded to the surface's Ti at 2.39 Å; the search also met a lower product of a reaction, at -1.47 eV in r²SCAN+rVV10; that product may have a partly filled band, so its energy may depend more than usual on the coverage; its class is unchecked against measurements; its own record has a doubt", "r²SCAN+rVV10": -0.48, "rev-vdW-DF2": -0.4, "RPBE-D3": -0.44, "HSE06-D3": -0.57, "ωB97M-V": -0.51}, {"member": "SiH3(NMe2)", "note": "0.9 per nm²; N bonded to the surface's Ti at 2.43 Å; the search also met a lower product of a reaction, at -2.16 eV in r²SCAN+rVV10; that product may have a partly filled band, so its energy may depend more than usual on the coverage; its class is unchecked against measurements; its own record has a doubt", "r²SCAN+rVV10": -1.21, "rev-vdW-DF2": -0.99, "RPBE-D3": -1.08, "HSE06-D3": -1.33, "ωB97M-V": -1.31}, {"member": "SiH(NMe2)3", "note": "0.9 per nm²; N bonded to the surface's Ti at 2.47 Å; the search also met a lower product of a reaction, at -2.63 eV in r²SCAN+rVV10; that product may have a partly filled band, so its energy may depend more than usual on the coverage; its class is unchecked against measurements; its own record has a doubt", "r²SCAN+rVV10": -1.54, "rev-vdW-DF2": -1.2, "RPBE-D3": -1.4, "HSE06-D3": -1.7, "ωB97M-V": -1.73}], "agreement": {"margin": 0.05, "all methods": {"on_each_member's_sign": {"agree": 3, "disagree": 0}, "on_each_pair's_order": {"agree": 3, "disagree": 0}}, "rev-vdW-DF2 against r²SCAN+rVV10": {"on_each_member's_sign": {"agree": 3, "disagree": 0}, "on_each_pair's_order": {"agree": 3, "disagree": 0}, "mean_difference": 0.213, "mean_absolute_difference_as_percent_of_the_mean_size": 19.8, "mean_absolute_difference_in_changes_between_members_as_percent_of_their_mean_size": 24.5}, "RPBE-D3 against r²SCAN+rVV10": {"on_each_member's_sign": {"agree": 3, "disagree": 0}, "on_each_pair's_order": {"agree": 3, "disagree": 0}, "mean_difference": 0.103, "mean_absolute_difference_as_percent_of_the_mean_size": 9.6, "mean_absolute_difference_in_changes_between_members_as_percent_of_their_mean_size": 9.4}, "HSE06-D3 against r²SCAN+rVV10": {"on_each_member's_sign": {"agree": 3, "disagree": 0}, "on_each_pair's_order": {"agree": 3, "disagree": 0}, "mean_difference": -0.123, "mean_absolute_difference_as_percent_of_the_mean_size": 11.5, "mean_absolute_difference_in_changes_between_members_as_percent_of_their_mean_size": 6.6}, "ωB97M-V against r²SCAN+rVV10": {"on_each_member's_sign": {"agree": 3, "disagree": 0}, "on_each_pair's_order": {"agree": 3, "disagree": 0}, "mean_difference": -0.107, "mean_absolute_difference_as_percent_of_the_mean_size": 9.9, "mean_absolute_difference_in_changes_between_members_as_percent_of_their_mean_size": 15.1}}}]}